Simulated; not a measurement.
{"property": "local vibrational modes of a defect", "host": "α-quartz SiO₂", "formula": "SiO2", "defect": "B on a site of Si paired with an interstitial Cu", "symbol": "B_Si–Cu_i", "charge": "0", "space_group_of_the_host": "P3_221", "series": ["Local modes of B on a site of Si paired with another defect, in α-quartz SiO₂", "Local modes of B_Si–Cu_i in α-quartz SiO₂, by charge", "Local modes of B_Si–Cu_i(0) across hosts"], "method": "Every value is calculated by DFT, and not measured, in the plane-wave PAW program VASP 6.6.1, and is in the meta-GGA r²SCAN unless it's under another method's name. The cell has 72 sites, on the lattice of r²SCAN in our DFT code, with one mean-value k-point, a cutoff of 500 eV and the PAW files B_GW, Cu_GW, O_GW_new and Si. Each run began with a rough one in PBEsol. The form and spin that it starts from were the lowest at this charge in HSE06, in a search of many sites, shapes and spins in our DFT code, on an earlier build, in which this charge is stable for some Fermi levels. That leaves out states whose carrier spreads into the host's bands. Such a search misses a lower form in about 4% of cases. r²SCAN relaxed that start, and moved the light atom (B#1) by ±0.02 Å along three axes. The other force constants began as the perfect supercell's in r²SCAN, with guessed springs for new bonds. Those that a local mode needs were then calculated, by further moves along it, until at least 95% of it lay along calculated moves. That analysis is by our own code. To compare methods, the screened hybrid HSE06 and the GGAs PBEsol and RPBE were each set to relax the defect in that cell, and to move it there along the highest of those modes, up to three (only the highest of a degenerate set), allowing for a small change in their shape. As a check, r²SCAN did the same in a larger cell, of 144 sites. All keep that one lattice. Each method's own would change its values. There is no dispersion term, spin–orbit coupling, temperature or zero-point expansion of the lattice.", "lab_check": "For modes of heavier atoms, r²SCAN passed a check against 45 measured lines in semiconductors, with none in an oxide. It found no mode for one. Its harmonic values of the rest were 2.0% off on average and 9% at worst, and its changes between defects in one host were 8% off, with the right sign in 269 of the 270 that were over 3%. HSE06 was about 2% off, and PBEsol and RPBE 3 to 4% too low. Over both H and heavier atoms, 45 isotope shifts were 4.6% off. Most of the measured lines were read in abstracts, reviews and tables, and no mode in a gap of the host's bands was among them.", "known_error": "In 95 defects in oxides, nitrides and other crystals with wide gaps, a cell of about twice this size changed local modes by 0.5% on average and 2.6% at most, but for one that relaxed otherwise. A 2×2×2 k-mesh changed those of about 120 defects by 0.2% on average and 3% at most. Harder PAW files at 950 eV changed 115 defects' modes by 0.5% on average and 7% at most. Moving every atom changed three defects' by at most 0.2%. A mode near a band's edge can count as local in one cell and not in another, and one can be missed if it's weakly localised, above all in a gap, or if it lies mostly on a displaced neighbour. Under 1,000 cm⁻¹ HSE06's values, which come from its forces, are now and then rough. ", "definitions": "A local mode here lies outside the perfect crystal's phonon bands (over 1% above their top, or in a gap and 2.5% clear of them), and has at least 30% of its kinetic energy on the light atoms and their neighbours. The defect's other atoms may have modes of their own, which are given apart, and only where they were calculated and lie over 2% above the bands. The point group is that of the atoms within about 3 Å of the defect, to 0.05 Å. Modes that it makes degenerate are given as one, at their mean, since the cell's shape and its k-points can split them, and can lower the point group too. Wavenumbers are harmonic unless they're called anharmonic, and are for each element's commonest isotope. Whether a mode shows in infrared absorption or Raman scattering isn't calculated. A light atom's force constants and own wavenumbers are with every other atom held, along its three principal axes, and aren't lines of a spectrum. Its quartiles are those of the wavenumbers among which its kinetic energy along that axis is shared once all atoms move. Inside the host's bands these are rough, since they rest mostly on the perfect crystal's force constants, and are no sharp lines. A small v is a vacancy.", "structure_in_r²SCAN": {"shape": "One B lies on a 4-fold site of Si, with 4 O at 1.42 to 1.54 Å and 1 Cu at 2.59 Å. One Cu lies between the sites, with 4 O at 1.96 to 2.45 Å and 1 B at 2.59 Å. Those two atoms are 2.59 Å apart.", "point_group": "C1", "atoms_Å": {"B#1": "0.000 0.000 0.000", "O#2": "0.794 0.534 -1.051", "O#3": "0.757 -0.552 1.078", "O#4": "-0.987 -1.003 -0.553", "O#5": "-0.953 1.070 0.571", "Cu#6": "-2.559 -0.047 0.391", "Si#7": "1.193 1.932 -1.697", "Si#8": "1.171 -1.937 1.742", "Si#9": "-1.168 -2.145 -1.678", "Si#10": "-1.132 2.183 1.733"}, "largest_force_left_eV/Å": 0.007}, "electrons_in_r²SCAN": {"net_spin_μB": 0, "least_gap_within_one_spin_at_the_k_point_eV": 3.62, "energies_of_other_net_spins_above_it_unrelaxed_eV": {"2 μB": 4.02}}, "top_of_the_host's_phonon_bands_in_r²SCAN": "1226 cm⁻¹, from the force constants of a perfect cell of 144 sites. Those lack the long-range field of the longest longitudinal optical waves, which may lie higher, or in a gap. Without that field a gap among the optical bands can also close, and a mode in it then isn't listed.", "local_modes": [{"r²SCAN_wavenumber_cm⁻¹": 1023, "degeneracy": 1, "lies": "in the gap between the host's phonon bands, from 861 to 1062 cm⁻¹", "motion": "It's mostly a motion of other atoms, with under a tenth of its kinetic energy on B#1.", "shares_of_its_kinetic_energy": {"O#4": 0.35, "O#5": 0.19, "Si#9": 0.13, "Si#10": 0.07, "O#3": 0.07, "O#2": 0.05, "Si#8": 0.03}, "moves_for_a_longest_of_1": {"B#1": "0.18 0.07 0.05", "O#2": "-0.08 -0.31 0.21", "O#3": "-0.09 0.35 -0.24", "O#4": "-0.19 -0.74 -0.64", "O#5": "-0.08 0.54 0.47", "Si#7": "0.06 0.15 -0.07", "Si#8": "0.07 -0.17 0.08", "Si#9": "0.09 0.31 0.31", "Si#10": "0.06 -0.22 -0.23"}, "changes_of_bonds_with_those_moves": {"B#1–O#2": -0.4, "B#1–O#3": -0.47, "B#1–O#4": 1.03, "B#1–O#5": 0.65, "B#1–Cu#6": 0.18}, "by_method_cm⁻¹": {"r²SCAN": 1023, "HSE06": 1041, "PBEsol": 1005, "RPBE": 984, "r²SCAN in the larger cell": 1009}, "methods'_range_as_%_of_their_mean": 5.7}, {"r²SCAN_wavenumber_cm⁻¹": 952, "degeneracy": 1, "lies": "in the gap between the host's phonon bands, from 861 to 1062 cm⁻¹", "shares_of_its_kinetic_energy": {"B#1": 0.38, "Si#7": 0.16, "Si#8": 0.1, "O#2": 0.09, "O#3": 0.06, "O#5": 0.04, "O#4": 0.04, "Si#10": 0.03}, "moves_for_a_longest_of_1": {"B#1": "-0.22 -0.44 0.87", "O#2": "-0.04 -0.41 0.01", "O#3": "0.10 -0.31 0.00", "O#4": "0.14 0.20 0.03", "O#5": "-0.08 0.25 0.10", "Si#7": "0.10 0.35 -0.18", "Si#8": "-0.08 0.27 -0.15", "Si#9": "-0.04 -0.09 -0.07", "Si#10": "0.03 -0.13 -0.12"}, "changes_of_bonds_with_those_moves": {"B#1–O#2": 0.75, "B#1–O#3": -0.54, "B#1–O#4": -0.36, "B#1–O#5": 0.12, "B#1–Cu#6": -0.36}, "direction_of_B#1's_move": "30° from the c axis", "isotopes_in_r²SCAN": [{"change": "¹⁰B in place of ¹¹B at B#1", "wavenumber_cm⁻¹": 969, "shift_cm⁻¹": 17.1}], "by_method_cm⁻¹": {"r²SCAN": 952, "HSE06": 967, "PBEsol": 933, "RPBE": 927, "r²SCAN in the larger cell": 944}, "methods'_range_as_%_of_their_mean": 4.3}, {"r²SCAN_wavenumber_cm⁻¹": 942, "degeneracy": 1, "lies": "in the gap between the host's phonon bands, from 861 to 1062 cm⁻¹", "motion": "It's mostly a motion of other atoms, with under a tenth of its kinetic energy on B#1.", "shares_of_its_kinetic_energy": {"O#5": 0.34, "O#4": 0.21, "Si#10": 0.18, "Si#9": 0.09, "B#1": 0.06, "Si#8": 0.03}, "moves_for_a_longest_of_1": {"B#1": "0.20 -0.20 0.43", "O#2": "-0.09 -0.06 0.05", "O#3": "0.06 -0.17 0.08", "O#4": "-0.25 -0.50 -0.54", "O#5": "0.21 -0.67 -0.71", "Si#7": "0.05 0.11 -0.07", "Si#8": "-0.07 0.20 -0.11", "Si#9": "0.08 0.27 0.28", "Si#10": "-0.08 0.38 0.38"}, "changes_of_bonds_with_those_moves": {"B#1–O#2": 0.17, "B#1–O#3": -0.35, "B#1–O#4": 0.85, "B#1–O#5": -0.76, "B#1–Cu#6": 0.13}, "isotopes_in_r²SCAN": [{"change": "¹⁰B in place of ¹¹B at B#1", "wavenumber_cm⁻¹": 945, "shift_cm⁻¹": 2.5}], "by_method_cm⁻¹": {"r²SCAN": 942, "HSE06": 961, "PBEsol": 925, "RPBE": 905, "r²SCAN in the larger cell": 934}, "methods'_range_as_%_of_their_mean": 6.0}, {"r²SCAN_wavenumber_cm⁻¹": 895, "degeneracy": 1, "lies": "in the gap between the host's phonon bands, from 861 to 1062 cm⁻¹, but so near them that the longest longitudinal optical waves, which the cell lacks, may reach it", "shares_of_its_kinetic_energy": {"B#1": 0.62, "Si#8": 0.07, "O#3": 0.04, "Si#7": 0.04, "O#5": 0.04, "Si#9": 0.03, "O#2": 0.02}, "moves_for_a_longest_of_1": {"B#1": "0.98 0.07 0.17", "O#2": "-0.14 0.07 0.01", "O#3": "-0.15 -0.14 -0.07", "O#4": "-0.13 0.03 0.06", "O#5": "-0.17 0.09 0.04", "Si#7": "-0.02 -0.13 0.07", "Si#8": "-0.02 0.19 -0.08", "Si#9": "0.03 -0.09 -0.10", "Si#10": "0.06 -0.03 -0.01"}, "changes_of_bonds_with_those_moves": {"B#1–O#2": -0.51, "B#1–O#3": -0.71, "B#1–O#4": 0.79, "B#1–O#5": 0.68, "B#1–Cu#6": 0.96}, "direction_of_B#1's_move": "80° from the c axis", "isotopes_in_r²SCAN": [{"change": "¹⁰B in place of ¹¹B at B#1", "wavenumber_cm⁻¹": 921, "shift_cm⁻¹": 26.2}]}], "light_atoms_in_r²SCAN": [{"atom": "B#1", "neighbours_Å": {"O#2": 1.421, "O#3": 1.429, "O#4": 1.512, "O#5": 1.542, "Cu#6": 2.589}, "principal_axes": [{"axis": "-0.11 -0.50 0.86", "force_constant_eV/Å²": 37.2, "own_wavenumber_cm⁻¹": 958, "quartiles_cm⁻¹": [940, 950, 1100]}, {"axis": "0.98 0.07 0.17", "force_constant_eV/Å²": 28.0, "own_wavenumber_cm⁻¹": 832, "quartiles_cm⁻¹": [730, 890, 890]}, {"axis": "-0.14 0.86 0.48", "force_constant_eV/Å²": 19.3, "own_wavenumber_cm⁻¹": 690, "quartiles_cm⁻¹": [620, 740, 760]}]}], "bonds_by_method_Å": {"mean from B#1 to O#2 and O#3": {"r²SCAN": 1.425, "HSE06": 1.423, "PBEsol": 1.43, "RPBE": 1.438, "r²SCAN in the larger cell": 1.424}}, "host_crystal": {"primitive_cell_Å": ["4.9192 0.0000 0.0000", "-2.4596 4.2602 0.0000", "0.0000 0.0000 5.4160"], "supercell_matrices": {"72 sites": [[-1, -2, -1], [1, 2, -1], [2, 0, -1]]}}, "run_times": ["r²SCAN relaxation, force constants and local modes, in VASP, in the small cell (73 atoms): 2,811 s on 16 vCPUs (AMD EPYC).", "HSE06 relaxation and displacements, in VASP, in the small cell (73 atoms): 3,510 s on 16 vCPUs (Intel Xeon).", "PBEsol relaxation and displacements, in VASP, in the small cell (73 atoms): 557 s on 16 vCPUs (AMD EPYC).", "RPBE relaxation and displacements, in VASP, in the small cell (73 atoms): 731 s on 16 vCPUs (AMD EPYC).", "r²SCAN relaxation and displacements, in VASP, in the main cell (145 atoms): 3,160 s on 16 vCPUs (AMD EPYC).", "r²SCAN single point at another spin, in VASP, in the small cell (73 atoms): 222 s on 16 vCPUs (AMD EPYC)."]}